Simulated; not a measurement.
{"material": "P-3m1 BaMg₂Bi₂(10-11) on P-3m1 SrMg₂Sb₂(10-11)", "family": "junctions of semiconductors and insulators", "design": {"substrate": "SrMg2Sb2", "film": "BaMg2Bi2", "fit": 1}, "method": "One abrupt interface between two stoichiometric slabs in vacuum, at 0 K, with the film strained to the substrate. Indices are on the axes of each space group's standard setting. Each crystal was relaxed beforehand in r²SCAN+rVV10 in VASP. The learned potential PET-MAD ranked its faces and endings, and with D3 chose the arrangement, and but for magnetic metals and some other magnets set the film's thinning and inner displacements and each slab's far face, which DFT holds as they are. r²SCAN+rVV10 in our DFT code (PAW, 480 eV, dipole correction) relaxed up to 6 Å on each side of the interface, and the same atoms of each slab alone, for up to three pairs of endings. The values are those of the pair with the highest work of separation less the cost of its two cuts, which is the potential's less what the bare slabs gain in DFT. Band edges are those of the unstrained bulk crystals in HSE06, plus any spin–orbit shift, lined up by the atoms' potentials in each slab's middle, and followed to the interface along any field there. The spin–orbit shifts of BaMg₂Bi₂ are HSE06's own, on that build. They're how far the whole zone's edges move, against the mean potential, when the coupling is turned on. The spin–orbit shifts of SrMg₂Sb₂ are from r²SCAN in VASP.", "check_against_measurements": {"summary": "The valence offsets were compared with published measurements on 103 pairs, whatever face was measured, and the conduction offsets on 40, many of them derived from measured gaps. They were 0.91 and 0.93 eV off (root mean square). Half of the valence offsets were within 0.38 eV, but 19 missed by over 1 eV, and the worst by 3.9 eV. Sorted afterwards, those with a face that is said to be made neutral by a partly filled plane, or with a warning of a field, did no better than predicting no change, and those with a gap of over 6 eV were about 1.2 eV off. The work and the dipole are unchecked. About a fifth of the library was added after this comparison: most of its magnets, ordered alloys and semimetals, every crystal of over 24 atoms, and those with Pr, Nd or a noble gas.", "properties": {"valence offset": {"bar": "missed, with a mean error in a change of 0.92 eV, against a bar of 0.35 and 1.76 for predicting no change", "least_change_taken_as_resolved": "0.95 eV"}, "conduction offset": {"bar": "missed, with a mean error in a change of 0.70 eV, against a bar of 0.35 and 1.42 for predicting no change", "least_change_taken_as_resolved": "0.95 eV"}}}, "warnings": ["Nothing tests how far the two crystals would react in time, or whether this interface could be grown. Other faces, endings or oxygen contents can give very different values."], "caution": "Some of these results are doubtful; see the notes after them.", "substrate": {"formula": "SrMg2Sb2", "space_group": "P-3m1", "lattice_lengths_A": [4.714, 4.714, 7.824], "face": "(10-11)", "cells_in_the_ending": 1, "outer_planes_before_relaxing": "Mg, SrSb at 0.9 Å, Sb at 1.3 Å, Mg at 2.1 Å", "on_the_relaxed_bare_face": "each element's outermost atom lies at a depth of 0.0 Å for Mg, 0.3 Å for Sb and 0.7 Å for Sr", "hse06_gap_eV": 1.29, "r2scan_rvv10_gap_without_spin_orbit_coupling_eV": 1.3, "spin_orbit_coupling_included": true, "bare_ionisation_energy_eV": 3.9, "bare_electron_affinity_eV": 2.6}, "film": {"formula": "BaMg2Bi2", "space_group": "P-3m1", "lattice_lengths_A": [4.86, 4.86, 8.248], "face": "(10-11)", "cells_in_the_ending": 1, "outer_planes_before_relaxing": "Mg, BaBi at 1.0 Å, Bi at 1.3 Å, Mg at 2.2 Å", "on_the_relaxed_bare_face": "each element's outermost atom lies at a depth of 0.0 Å for Mg, 0.4 Å for Bi and 0.7 Å for Ba", "note": "The lattice lengths are the unstrained crystal's, and the bare levels the strained film's.", "hse06_gap_eV": 0.49, "r2scan_rvv10_gap_without_spin_orbit_coupling_eV": 1.05, "spin_orbit_coupling_included": true, "bare_ionisation_energy_eV": 2.99, "bare_electron_affinity_eV": 2.5}, "fit": "1 cell of BaMg₂Bi₂(10-11) on 1 of SrMg₂Sb₂(10-11), with [1-210] along [1-210], in 41.6 Å² and 65 atoms; the film is strained by −3.0% and −4.7% in the plane and +1.6% along its normal", "values": {"valence_offset_eV": 0.85, "conduction_offset_eV": 0.04, "work_of_separation_J_per_m2": 1.03, "shortest_distance_across_A": 2.85, "interface_dipole_eV": -0.06, "alignment": "between types I and II, as the two conduction edges are nearly level"}, "standard_errors": {}, "definitions": {"valence_offset_eV": "The film's valence edge less the substrate's.", "conduction_offset_eV": "The film's conduction edge less the substrate's.", "work_of_separation_J_per_m2": "The energy to part the interface into two relaxed slabs, with the film still strained.", "shortest_distance_across_A": "The shortest distance between an atom of the substrate and one of the film.", "interface_dipole_eV": "How far joining raises the film's levels against the substrate's, from where a common vacuum level puts them."}, "search": ["the learned potential PET-MAD, with D3's dispersion, relaxed 32 placings, and has a work of separation of 1.06 J/m² for this one", "SrMg₂Sb₂ ends, before relaxing and in one cell of its face, in Mg, SrSb at 0.9 Å, Sb at 1.3 Å, Mg at 2.1 Å", "BaMg₂Bi₂ ends, before relaxing and in one cell of its face, in Mg, BaBi at 1.0 Å, Bi at 1.3 Å, Mg at 2.2 Å"], "other_endings": [], "bonding": "shortest distance across 2.85 Å (Mg–Sb, the film's atom first); contacts within 1.17 times their covalent radii and 0.7 Å of both atoms' shortest: Mg–Sb 2.4 per nm² at 2.85 Å, Bi–Mg 2.4 per nm² at 2.98 Å, Bi–Sr 2.4 per nm² at 3.45 Å, Ba–Sb 2.4 per nm² at 3.48 Å", "structure": {"cell_A": [[4.714, 0.0, 0.0], [-2.357, 8.825, 0.0], [0.0, 0.0, 60.48]], "symbols": "Mg Sb Sr Sb Mg Mg Sb Sr Sb Mg Mg Sb Sr Sb Mg Mg Sb Sr Sb Mg Mg Sb Sr Sb Mg Mg Sb Sr Sb Mg Mg Sb Sr Sb Mg Mg Bi Ba Bi Mg Mg Bi Ba Bi Mg Mg Bi Ba Bi Mg Mg Bi Ba Bi Mg Mg Bi Ba Bi Mg Mg Bi Ba Bi Mg", "substrate_atoms": 35, "positions_from_the_learned_potential_A": [[-0.0, 2.51, 7.28], [2.36, 3.94, 7.64], [-0.0, 6.35, 8.0], [2.36, 8.71, 8.16], [2.36, 1.26, 9.04], [2.36, 4.35, 10.49], [-0.0, 5.8, 11.28], [2.36, 8.23, 11.55], [2.36, 1.8, 11.84], [0.0, 3.22, 12.63], [-0.0, 6.26, 14.12], [2.36, 7.68, 14.91], [2.36, 1.27, 15.18], [-0.0, 3.69, 15.46], [2.36, 5.11, 16.25], [2.36, 8.15, 17.74], [2.36, 0.75, 18.53], [-0.0, 3.16, 18.8], [2.36, 5.58, 19.08], [0.0, 7.0, 19.87], [2.36, 1.21, 21.35], [0.0, 2.63, 22.15], [2.36, 5.05, 22.42], [-0.0, 7.46, 22.7], [0.0, 0.06, 23.49], [-0.0, 3.1, 24.97], [2.36, 4.52, 25.77], [0.0, 6.93, 26.02], [-0.0, 0.51, 26.31], [2.36, 1.95, 27.08], [2.36, 4.96, 28.58], [0.01, 6.39, 29.36], [2.36, 8.8, 29.62], [2.36, 2.39, 29.9], [0.01, 3.81, 30.69], [2.38, 6.13, 53.2], [0.03, 4.67, 52.82], [2.39, 2.2, 52.46], [2.39, 8.64, 52.09], [0.03, 7.22, 51.21], [0.02, 4.24, 49.82], [2.38, 2.8, 48.92], [0.02, 0.33, 48.58], [0.02, 6.71, 48.28], [2.38, 5.27, 47.42], [2.38, 2.38, 45.92], [0.02, 0.95, 45.06], [0.02, 7.33, 44.77], [2.38, 4.88, 44.47], [0.02, 3.45, 43.61], [0.02, 0.56, 42.11], [0.02, 7.95, 41.25], [2.38, 5.51, 40.96], [0.02, 3.06, 40.66], [2.38, 1.63, 39.8], [0.02, 7.56, 38.3], [2.38, 6.13, 37.44], [0.02, 3.68, 37.15], [2.38, 1.22, 36.85], [2.38, 8.62, 35.97], [2.37, 5.71, 34.49], [0.02, 4.27, 33.64], [2.37, 1.83, 33.33], [2.37, 8.21, 33.02], [0.02, 6.77, 32.18]], "relaxed_positions_A": [[-0.0, 2.51, 7.28], [2.36, 3.94, 7.64], [0.0, 6.35, 8.0], [2.36, 8.71, 8.16], [2.36, 1.26, 9.04], [2.36, 4.35, 10.49], [-0.0, 5.8, 11.28], [2.36, 8.23, 11.55], [2.36, 1.8, 11.84], [0.0, 3.22, 12.63], [0.0, 6.26, 14.12], [2.36, 7.68, 14.91], [2.36, 1.27, 15.18], [0.0, 3.69, 15.46], [2.36, 5.11, 16.25], [2.36, 8.15, 17.74], [2.36, 0.75, 18.53], [0.0, 3.16, 18.8], [2.36, 5.58, 19.08], [0.0, 7.0, 19.87], [2.36, 1.21, 21.35], [0.0, 2.63, 22.15], [2.36, 5.05, 22.42], [0.0, 7.46, 22.7], [0.0, 0.06, 23.49], [0.0, 3.1, 24.97], [2.36, 4.52, 25.77], [0.0, 6.93, 26.02], [-0.0, 0.51, 26.31], [2.36, 1.95, 27.08], [2.36, 4.96, 28.58], [0.01, 6.39, 29.36], [2.36, 8.8, 29.62], [2.36, 2.39, 29.9], [0.01, 3.81, 30.69], [2.38, 6.13, 53.2], [0.03, 4.67, 52.82], [2.39, 2.2, 52.46], [2.39, 8.64, 52.09], [0.03, 7.22, 51.21], [0.02, 4.24, 49.82], [2.38, 2.8, 48.92], [0.02, 0.33, 48.58], [0.02, 6.71, 48.28], [2.38, 5.27, 47.42], [2.38, 2.38, 45.92], [0.02, 0.95, 45.06], [0.02, 7.33, 44.77], [2.38, 4.88, 44.47], [0.02, 3.45, 43.61], [0.02, 0.56, 42.11], [0.02, 7.95, 41.25], [2.38, 5.51, 40.96], [0.02, 3.06, 40.66], [2.38, 1.63, 39.8], [0.02, 7.56, 38.3], [2.38, 6.13, 37.44], [0.02, 3.68, 37.15], [2.38, 1.22, 36.85], [2.38, 8.62, 35.97], [2.37, 5.71, 34.49], [0.02, 4.27, 33.64], [2.37, 1.83, 33.33], [2.37, 8.21, 33.02], [0.02, 6.77, 32.18]], "largest_force_eV_per_A": 0.078}, "notes_on_the_results": {"warnings": ["In the slab of BaMg₂Bi₂, the elements' potentials have shifted from the bulk's by amounts that differ by 0.37 eV, and their mean places its edges.", "The comparison with measurements had no search of the whole zone, and took every spin–orbit shift from r²SCAN, so it doesn't test how the edges of BaMg₂Bi₂ are found here."]}, "run_times": ["structure search with the learned potential PET-MAD and D3 (65 atoms): 97 s on 16 vCPUs (Intel Xeon).", "r²SCAN+rVV10 potentials and edges of a bulk crystal in our DFT code, 2 runs (5 atoms): 4 to 6 s each on 16 vCPUs (AMD EPYC).", "HSE06 band edges of a bulk crystal in our DFT code, 2 runs (5 atoms): 9 to 12 s each on 16 vCPUs (AMD EPYC).", "r²SCAN+rVV10 relaxation of a slab in our DFT code, 3 runs (30 to 65 atoms): 39 to 152 s each on 16 vCPUs (Intel Xeon).", "r²SCAN+rVV10 single point of a slab in our DFT code, 3 runs (30 to 65 atoms): 55 to 205 s each on 16 vCPUs (Intel Xeon).", "HSE06 band edges of SrMg₂Sb₂, at listed points and over the zone, in our DFT code (5 atoms): 20 s on 16 vCPUs (Intel Xeon).", "HSE06 band edges of BaMg₂Bi₂, at listed points and over the zone, in our DFT code (5 atoms): 14 s on 16 vCPUs (Intel Xeon).", "HSE06 band edges of BaMg₂Bi₂ over the zone, without and with spin–orbit coupling, each started from r²SCAN, in our DFT code (5 atoms): 392 s on 16 vCPUs (Intel Xeon)."]}